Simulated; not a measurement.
{"formula": "Fr2MnTe2S6", "space_group": "P-3c1", "property": "magnetic ground state among collinear orders", "method": {"name": "r²SCAN+rVV10", "program": "dft", "known_error": "On insulators without a U in our tests, it told rightly whether a magnet has a net moment or is an antiferromagnet in 124 of 135, missed measured ordered moments by 0.4 μB on average, and gave an order to 9 of 22 that really have none."}, "notes": ["The moments are spins alone, and a site's is that within a sphere whose radius is about 0.4 of its atom's shortest bond.", "The values with spin–orbit coupling rest on a further run, with no atom moved and the spins started along c. All the others leave it out.", "Nearly all the compounds of Fr from which the hull is built are copies of like elements' compounds, so a missing competing phase is likelier than usual.", "Without a U, the gap in r²SCAN+rVV10 of a compound with moments on an open d shell can be several times too narrow."], "caution": "Some of these results are doubtful; see the notes after them.", "values": {"magnetic_order": "antiferromagnetic", "kind_of_order_is_decided_in_this_method": true, "net_moment_μB_per_formula_unit": 0.0, "site_moments_μB": {"Mn": [4.35, -4.35]}, "with_spin_orbit": {"sizes_of_spin_moments_μB": {"Mn": 4.35}}, "without_it_on_the_same_k_points": {"sizes_of_spin_moments_μB": {"Mn": 4.35}}, "list_of_orders": [{"order": "spins opposed in 2/3 of the Mn–Mn pairs at 6.97 Å and half at 8.08 Å", "energy_meV_per_magnetic_atom": -11.7}, {"order": "the ground state's order (spins opposed in 2/3 of the Mn–Mn pairs at 6.97 Å and none at 8.08 Å)", "energy_meV_per_magnetic_atom": -11.0}, {"order": "spins opposed in 2/3 of the Mn–Mn pairs at 6.97 Å and all at 8.08 Å", "energy_meV_per_magnetic_atom": -10.9}, {"order": "spins opposed in none of the Mn–Mn pairs at 6.97 Å and all at 8.08 Å", "energy_meV_per_magnetic_atom": -0.2}, {"order": "parallel spins", "energy_meV_per_magnetic_atom": 0}]}, "structure": {"cell": {"a": 6.971, "c": 16.161}, "sites": [["Fr", "4d", "1/3", "2/3", 0.2049], ["Mn", "2b", 0, 0, 0], ["Te", "4d", "1/3", "2/3", 0.4625], ["S", "12g", 0.1167, 0.3224, 0.396]], "relaxed_in": "r²SCAN+rVV10", "starting_structure": "a guess, made by putting other elements into another crystal's structure, with its cell estimated from like compounds, by learned potentials and a fit to DFT's volumes"}, "ground_state": {"method": "r²SCAN+rVV10", "program": "dft", "energy_above_hull_meV_per_atom": 9}, "notes_on_the_results": {"notes": ["By their coarse meshes of k-points, the list's energies can be several meV off.", "Spins are opposed in 2/3 of the Mn–Mn pairs at 6.97 Å and in none at 8.08 Å. The spins form alternating (100) layers, 6.0 Å apart. With its spins parallel, the net moment is 5.00 μB per formula unit, which counts the spin outside the spheres too.", "This is the lowest state found from six collinear starts. The list's distances and energies, per Mn, are from rougher runs with fewer k-points, on the structure relaxed from parallel spins. With the full k-points, and relaxed only where that promised a gain, this state lies 11.0 meV per Mn below parallel spins. Relaxing this order promised next to no gain, so its structure is the one to which the parallel start relaxed. The list leaves out further states, from −0.1 up.", "By our own fit to the orders' energies, the Mn–Mn pairs at 6.97 Å favour opposed spins, yet this order has 1/3 of them parallel. So a non-collinear order, which this search leaves out, is likely to be lower."]}}